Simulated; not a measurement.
{"property": "how strain changes a point defect's energies", "host": "α-Al2O3", "formula": "Al2O3", "defect": "Y on a site of Al paired with Y on a site of Al", "symbol": "Y_Al–Y_Al", "method": "Plane-wave PAW DFT, in a supercell of 190 sites with one k-point away from Γ, Gaussian smearing of 0.01 eV and no symmetry, at 0 K and without vibrations, dispersion or spin–orbit coupling. Each charge starts from its own lowest site, structure and spin, which a search of many sites, rebonded shapes and random moves had found in r²SCAN and HSE06, without strain and with an older build. HSE06 relaxed the atoms to 0.005 eV/Å without strain, and to 0.01 at each strain of the series. DD-r²SCAN and r²SCAN each moved the atoms again, without strain. Each method has its own lattice and elastic constants, and its cutoff's middle is 510 eV in HSE06, 570 eV in DD-r²SCAN and 570 eV in r²SCAN. DD-r²SCAN is a dielectric-dependent global hybrid on r²SCAN, whose 32.2% of exact exchange is the inverse of r²SCAN's optical permittivity. G₀W₀ gives only the slope of the host's gap, on r²SCAN's orbitals and lattice and among 4×4×4 k-points. Each relaxed cell was searched for lower electronic states, with an open shell's net spin held. A strained one starts from the unstrained structure and magnetic order, so another form may come lower under strain. Dipoles come from the stress less the perfect supercell's, averaged over the defect's own symmetry. Charged formation energies have Kumagai and Oba's correction, with r²SCAN's static permittivity and its slope in the strain. Their dipoles take the band edge's own slope, in place of the program's estimated offset.", "known_error": "Against measurements, and as a share of their mean size, HSE06 missed the volumes of 12 dopants in Si, Ge, GaAs and diamond by 20% on average, the pressure shifts of 16 levels in Si, Ge, GaAs and InP by 19%, and the traceless dipoles of 6 defects in Si and diamond by 26%, with every clear sign right. Most of those levels' shifts are largely the band's own. No other host was checked, and so no oxide or nitride.", "definitions": "Strain and stress are positive in tension. The conventional cell's a lies along x and its b in the plane of x and y, and tensors are listed as xx, yy, zz, yz, xz and xy. The elastic dipole is minus the formation energy's slope in the strain, with the atoms' chemical potentials fixed. The relaxation volume is that energy's slope in the pressure, where 1 Å³ is 6.24 meV/GPa. It's the crystal's change of volume at a fixed number of sites. An atom's listed neighbours are only its nearest, and may leave out bonds that are over about a tenth longer. A charged defect's values depend on where its electrons go, and have the Fermi level tied to the valence band's top unless they name the conduction band. Where a strain splits either edge, dipoles and slopes take its mean, while the series takes the highest valence state and the lowest conduction one. Under biaxial strain the crystal is a film on the named plane with a free face, and under uniaxial stress a bar along the named direction with free sides, both by linear elasticity. Slopes are for the printed orientation under each equivalent plane or direction. The series takes at each sign the one that lowers the energy most, as if the defect could turn. Each charge is oriented and turned by itself, so the difference of two charges' printed slopes needn't be a level's. The values hold only for the printed form and its copies under the host's symmetry. Any form on an unlike site or along an unlike bond wasn't strained, though it can lie close in energy and have slopes of the other sign.", "notes": ["By the search it can also take the charge +2, at which it wasn't strained.", "All the methods share a supercell and k-point that needn't have the host's symmetry. Where an unpaired electron has nearly equal orbitals to choose from, that can pick one or turn the dipole."], "host_crystal": {"space_group": "R-3c", "a_b_c_Å": {"HSE06": [4.753, 4.753, 12.98], "DD-r²SCAN": [4.719, 4.719, 12.89], "r²SCAN": [4.759, 4.759, 12.996]}, "volume_per_atom_Å3": {"HSE06": 8.46, "DD-r²SCAN": 8.29, "r²SCAN": 8.5}, "bulk_modulus_GPa": {"HSE06": 258, "DD-r²SCAN": 277, "r²SCAN": 255}, "elastic_constants_in_HSE06_GPa": {"C11": 500, "C12": 166, "C13": 121, "C14": 21, "C24": -21, "C33": 503, "C44": 150, "C56": 21, "C66": 167}, "band_gap_eV": {"HSE06": 8.17, "DD-r²SCAN": 10.51, "r²SCAN": 7.15}, "gap_under_pressure_meV_per_GPa": {"HSE06": 51.3, "DD-r²SCAN": 50.2, "r²SCAN": 49.6, "G₀W₀": 56.8}, "dipole_to_add_per_unit_charge_for_the_conduction_band_in_HSE06_eV": [17.6, 17.6, 5.3, 0.0, 0.0, 0.0]}, "states": [{"charge": 1, "net_spin_μB": 1, "structure_in_HSE06": {"point_group_within_0.04_Å": "1", "in_words": "One Y has 3 O at 2.03 to 2.06 Å and 3 O at 2.24 to 2.51 Å, and lies 0.52 Å from a site of Al, which in the perfect crystal has 6 neighbours at a mean 1.91 Å. One Y has 6 O at 2.06 to 2.32 Å and 4 Al at 2.88 to 2.99 Å, and lies 0.36 Å from a site of Al, which in the perfect crystal has 6 neighbours at a mean 1.91 Å. The host's other largest moves are O by 0.50 Å, O by 0.38 Å, O by 0.38 Å and O by 0.37 Å. The largest moments, in μB, are 0.55 on O and 0.28 on O.", "nearest_atoms_Å": ["Y 1.15 -0.69 1.17", "Y -1.15 0.69 -1.17", "O 2.24 -2.36 1.51", "O -0.88 -0.73 1.43", "O -2.11 2.44 -0.64", "O 2.07 1.12 1.55", "O -2.35 -0.92 -0.66", "O 0.91 0.60 -0.65", "O -0.43 -0.59 -2.90", "O -0.49 2.03 -2.88", "O -2.73 0.67 -2.86", "O 0.35 -1.92 -0.71", "O 2.71 -0.69 -0.80", "Al 1.21 -0.71 -2.06", "Al -1.24 3.50 -2.02", "Al -1.23 0.70 -4.12", "Al -3.65 -0.70 -2.02"]}, "Bader_charges_and_volumes_in_HSE06": "Y +2.20 e and 10.9 Å³; Y +2.22 e and 10.9 Å³; the perfect host's Al +2.59 e and 3.1 Å³; the perfect host's O -1.72 e and 12.0 Å³", "elastic_dipole_eV": {"HSE06": [44.4, 47.0, 32.0, -1.0, -0.1, 2.5], "DD-r²SCAN": [48.8, 51.0, 32.9, -1.6, -0.2, 2.4], "r²SCAN": [44.9, 47.4, 31.1, 0.1, 0.0, 1.6]}, "relaxation_volume_Å3": {"HSE06": 25.4, "DD-r²SCAN": 25.4, "r²SCAN": 25.6}, "relaxation_volume_with_the_Fermi_level_at_the_conduction_band_Å3": {"HSE06": 33.6, "DD-r²SCAN": 33.4, "r²SCAN": 33.5}, "slopes_of_the_formation_energy": {"meV_per_%_of_biaxial_strain": {"(0 0 1)": {"HSE06": -759, "DD-r²SCAN": -839, "r²SCAN": -776}}, "meV_per_%_of_strain_under_uniaxial_stress": {"[1 0 0]": {"HSE06": -251, "DD-r²SCAN": -285, "r²SCAN": -257}, "[0 1 0]": {"HSE06": -246, "DD-r²SCAN": -275, "r²SCAN": -264}, "[1 1 0]": {"HSE06": -302, "DD-r²SCAN": -329, "r²SCAN": -300}}}}, {"charge": 0, "net_spin_μB": 0, "structure_in_HSE06": {"point_group_within_0.1_Å": "1", "in_words": "One Y has 3 O at 2.05 to 2.07 Å, 3 O at 2.27 to 2.29 Å and 4 Al at 2.91 to 2.94 Å, and lies 0.31 Å from a site of Al, which in the perfect crystal has 6 neighbours at a mean 1.91 Å. One Y has 6 O at 2.05 to 2.32 Å and 1 Al at 2.93 Å, and lies 0.34 Å from a site of Al, which in the perfect crystal has 6 neighbours at a mean 1.91 Å. The host's other largest moves are O by 0.38 Å, O by 0.36 Å, O by 0.36 Å and O by 0.34 Å.", "nearest_atoms_Å": ["Y 0.01 -1.38 -1.09", "Y -0.01 1.38 1.09", "O -0.98 0.34 -0.60", "O 0.93 3.12 1.62", "O -1.99 1.23 1.66", "O -1.07 -3.05 -0.53", "O 2.00 -1.56 -0.54", "O 1.08 -0.33 1.56", "O 0.72 -0.06 -2.80", "O 0.81 -2.70 -2.79", "O -1.51 -1.46 -2.79", "O 1.52 1.26 -0.62", "O -0.69 2.76 -0.64", "Al -0.01 1.42 -1.89", "Al 0.01 -1.40 -4.02", "Al 0.04 4.18 0.24", "Al -2.42 -2.82 -1.91", "Al 2.46 -2.80 -1.92"]}, "Bader_charges_and_volumes_in_HSE06": "Y +2.20 e and 10.8 Å³; Y +2.21 e and 10.8 Å³", "elastic_dipole_eV": {"HSE06": [50.1, 48.1, 26.4, -0.6, -0.4, -0.1], "DD-r²SCAN": [54.0, 51.9, 27.0, -0.7, -0.5, -0.1], "r²SCAN": [50.5, 48.4, 25.2, -0.7, -0.5, -0.1]}, "relaxation_volume_Å3": {"HSE06": 25.5, "DD-r²SCAN": 25.3, "r²SCAN": 25.6}, "slopes_of_the_formation_energy": {"meV_per_%_of_biaxial_strain": {"(0 0 1)": {"HSE06": -855, "DD-r²SCAN": -928, "r²SCAN": -870}}, "meV_per_%_of_strain_under_uniaxial_stress": {"[1 0 0]": {"HSE06": -314, "DD-r²SCAN": -343, "r²SCAN": -321}, "[0 1 0], [1 1 0]": {"HSE06": -293, "DD-r²SCAN": -320, "r²SCAN": -300}}}}, {"charge": -1, "net_spin_μB": 1, "structure_in_HSE06": {"point_group_within_0.04_Å": "1", "in_words": "One Y has 3 O at 2.08 to 2.10 Å, 3 O at 2.28 to 2.34 Å and 4 Al at 2.90 to 2.97 Å, and lies 0.34 Å from a site of Al, which in the perfect crystal has 6 neighbours at a mean 1.91 Å. One Y has 6 O at 2.09 to 2.33 Å and 4 Al at 2.87 to 2.98 Å, and lies 0.19 Å from a site of Al, which in the perfect crystal has 6 neighbours at a mean 1.91 Å. The host's other largest moves are O by 0.56 Å, O by 0.37 Å, O by 0.36 Å and O by 0.36 Å. The largest moments, in μB, are 0.30 on Y and 0.29 on Y.", "nearest_atoms_Å": ["Y 0.02 -1.28 -0.99", "Y -0.02 1.28 0.99", "O -1.12 0.43 -0.68", "O -1.97 1.27 1.74", "O -1.04 -2.99 -0.44", "O 1.19 -0.23 1.84", "O 2.04 -1.53 -0.45", "O 0.90 3.08 1.70", "O 1.58 1.35 -0.60", "O 0.74 0.00 -2.74", "O -0.68 2.82 -0.62", "O -1.51 -1.40 -2.74", "O 0.84 -2.65 -2.71", "Al -0.01 1.48 -1.87", "Al -2.54 0.05 0.34", "Al 2.50 0.00 0.38", "Al 0.03 -1.35 -3.92", "Al -2.38 -2.76 -1.84", "Al 2.46 -2.75 -1.82", "Al 0.06 4.18 0.33"]}, "Bader_charges_and_volumes_in_HSE06": "Y +1.91 e and 11.8 Å³; Y +1.94 e and 11.6 Å³", "elastic_dipole_eV": {"HSE06": [58.9, 51.6, 30.6, -4.7, 3.0, -2.2], "DD-r²SCAN": [63.1, 55.0, 32.3, -5.1, 3.3, -2.4], "r²SCAN": [59.0, 51.9, 29.7, -4.9, 2.9, -2.2]}, "relaxation_volume_Å3": {"HSE06": 28.9, "DD-r²SCAN": 28.7, "r²SCAN": 29.1}, "relaxation_volume_with_the_Fermi_level_at_the_conduction_band_Å3": {"HSE06": 20.7, "DD-r²SCAN": 20.6, "r²SCAN": 21.1}, "slopes_of_the_formation_energy": {"meV_per_%_of_biaxial_strain": {"(0 0 1)": {"HSE06": -957, "DD-r²SCAN": -1026, "r²SCAN": -969}}, "meV_per_%_of_strain_under_uniaxial_stress": {"[1 0 0]": {"HSE06": -392, "DD-r²SCAN": -424, "r²SCAN": -397}, "[0 1 0]": {"HSE06": -337, "DD-r²SCAN": -364, "r²SCAN": -344}, "[1 1 0]": {"HSE06": -278, "DD-r²SCAN": -299, "r²SCAN": -285}}}}], "levels": [{"transition": "(+1/0)", "above_the_valence_band_eV": {"HSE06": 0.6, "DD-r²SCAN": 1.58, "r²SCAN": 0.09}, "growth_of_its_distance_from_the_valence_band_meV_per_GPa": {"HSE06": 1, "DD-r²SCAN": -1, "r²SCAN": 0}, "growth_of_its_distance_from_the_conduction_band_meV_per_GPa": {"HSE06": 50, "DD-r²SCAN": 51, "r²SCAN": 49}}, {"transition": "(0/-1)", "above_the_valence_band_eV": {"HSE06": 7.88, "DD-r²SCAN": 9.15, "r²SCAN": 7.03}, "growth_of_its_distance_from_the_valence_band_meV_per_GPa": {"HSE06": 21, "DD-r²SCAN": 21, "r²SCAN": 21}, "growth_of_its_distance_from_the_conduction_band_meV_per_GPa": {"HSE06": 30, "DD-r²SCAN": 29, "r²SCAN": 28}}], "agreement_of_the_methods": "Each of the defect's volumes and slopes has 3 methods. Of the 19 that aren't close to zero, they agree on every sign, and their range is a median 7% of the largest size. They agree on the order of the charges' volumes.", "series_in_HSE06": {"hydrostatic_pressure": {"volume_change_%": [-1.5, 0.0, 1.5], "pressure_GPa": [3.99, 0.0, -3.74], "band_gap_eV": [8.369, 8.17, 7.973], "charge_+1": {"change_in_formation_energy_meV": [614, 0, -606], "the_same_at_the_conduction_band_meV": [813, 0, -803], "mean_distance_from_Y_to_its_4_nearest_O_Å": [2.089, 2.096, 2.103], "mean_distance_from_Y_to_its_5_nearest_O_Å": [2.154, 2.161, 2.168]}, "charge_0": {"change_in_formation_energy_meV": [621, 0, -609], "mean_distance_from_Y_to_its_6_nearest_O_Å": [2.166, 2.171, 2.178], "mean_distance_from_Y_to_its_4_nearest_O_Å": [2.093, 2.1, 2.108]}, "charge_-1": {"change_in_formation_energy_meV": [704, 0, -690], "mean_distance_from_Y_to_its_5_nearest_O_Å": [2.168, 2.176, 2.185], "mean_distance_from_Y_to_its_6_nearest_O_Å": [2.175, 2.183, 2.191]}, "(+1/0)_above_the_valence_band_eV": [0.604, 0.597, 0.593], "(0/-1)_above_the_valence_band_eV": [7.963, 7.88, 7.799]}, "biaxial_strain_on_(0 0 1)": {"strain_%": [-2.0, -1.0, 0.0, 1.0, 2.0], "stress_GPa": [-13.01, -6.29, 0.0, 5.88, 11.37], "volume_change_per_unit_strain": 1.52, "band_gap_eV": [8.594, 8.408, 8.17, 7.843, 7.519], "rise_of_the_valence_top_beyond_its_mean_slope_meV": [222, 88, 0, -2, -6], "charge_+1": {"change_in_formation_energy_meV": [1781, 858, 0, -753, -1503], "the_same_at_the_conduction_band_meV": [2205, 1095, 0, -1080, -2154], "mean_distance_from_Y_to_its_4_nearest_O_Å": [2.07, 2.083, 2.096, 2.109, 2.12], "mean_distance_from_Y_to_its_5_nearest_O_Å": [2.135, 2.148, 2.161, 2.174, 2.185]}, "charge_0": {"change_in_formation_energy_meV": [1759, 867, 0, -842, -1660], "mean_distance_from_Y_to_its_6_nearest_O_Å": [2.146, 2.159, 2.171, 2.185, 2.198], "mean_distance_from_Y_to_its_4_nearest_O_Å": [2.076, 2.088, 2.1, 2.113, 2.125]}, "charge_-1": {"change_in_formation_energy_meV": [1730, 879, 0, -945, -1867], "mean_distance_from_Y_to_its_5_nearest_O_Å": [2.153, 2.164, 2.176, 2.188, 2.2], "mean_distance_from_Y_to_its_6_nearest_O_Å": [2.159, 2.171, 2.183, 2.196, 2.208]}, "(+1/0)_above_the_valence_band_eV": [0.574, 0.606, 0.597, 0.508, 0.44], "(0/-1)_above_the_valence_band_eV": [7.851, 7.892, 7.88, 7.777, 7.672], "notes": ["At +2%, (0/-1) lies in the conduction band, so the charge -1 isn't stable in the gap there, though the supercell holds it."]}, "uniaxial_stress_along_[1 0 0]_unless_another_is_named": {"strain_%": [-1.0, 0.0, 1.0], "stress_GPa": [-4.3, 0.0, 4.23], "volume_change_per_unit_strain": 0.53, "band_gap_eV": [8.242, 8.17, 8.053], "rise_of_the_valence_top_beyond_its_mean_slope_meV": [40, 0, 0], "charge_+1": {"direction": ["[0 1 0]", null, "[1 1 0]"], "change_in_formation_energy_meV": [283, 0, -304], "the_same_at_the_conduction_band_meV": [355, 0, -421], "mean_distance_from_Y_to_its_4_nearest_O_Å": [2.091, 2.096, 2.1], "mean_distance_from_Y_to_its_5_nearest_O_Å": [2.157, 2.161, 2.167]}, "charge_0": {"direction": ["[1 1 0]", null, "[1 0 0]"], "change_in_formation_energy_meV": [290, 0, -314], "mean_distance_from_Y_to_its_6_nearest_O_Å": [2.167, 2.171, 2.176], "mean_distance_from_Y_to_its_4_nearest_O_Å": [2.095, 2.1, 2.104]}, "charge_-1": {"direction": ["[1 1 0]", null, "[1 0 0]"], "change_in_formation_energy_meV": [235, 0, -395], "mean_distance_from_Y_to_its_5_nearest_O_Å": [2.172, 2.176, 2.182], "mean_distance_from_Y_to_its_6_nearest_O_Å": [2.181, 2.183, 2.189]}, "(+1/0)_above_the_valence_band_eV": [0.604, 0.597, 0.586], "(0/-1)_above_the_valence_band_eV": [7.825, 7.88, 7.799]}}, "run_times": ["HSE06 relaxation and search for lower states of the perfect supercell, in the DFT code (190 atoms): 35 s on one H200.", "HSE06 relaxation and search for lower states, in the DFT code, 3 runs (190 atoms): 30 to 32 s each on one H100.", "HSE06 relaxations and searches for lower states under strain of the perfect supercell, in the DFT code (190 atoms): 43 s on one H100.", "HSE06 relaxations and searches for lower states under strain of the perfect supercell, in the DFT code, 4 runs (190 atoms): 38 to 74 s each on one H200.", "HSE06 relaxations and searches for lower states under strain, in the DFT code, 3 runs (190 atoms): 178 to 208 s each on one H100.", "DD-r²SCAN relaxation and search for lower states of the perfect supercell, in the DFT code (190 atoms): 36 s on one H200.", "DD-r²SCAN relaxation and search for lower states, in the DFT code, 3 runs (190 atoms): 42 to 51 s each on one H100.", "r²SCAN relaxation and search for lower states of the perfect supercell, in the DFT code (190 atoms): 118 s on 8 vCPUs (AMD EPYC).", "r²SCAN relaxation and search for lower states, in the DFT code, 3 runs (190 atoms): 200 to 359 s each on 8 vCPUs (AMD EPYC 9755)."]}